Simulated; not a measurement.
{"formula": "La3Mg2Au3Al", "space_group": "Amm2", "property": "orbital make-up of the electronic states", "method": {"name": "r²SCAN, with Löwdin's projections of the states", "program": "our DFT code", "known_error": "In our tests on 61 crystals, our DFT code and VASP agreed within 0.05 eV on a centre and 1 point on a share nine times in ten, but another choice of orbitals often changes a share by 10 to 60% of itself, and typically moves a centre by 0.1 eV, or by 0.3 for an early metal's d and 0.7 for a metal's p."}, "notes": ["Our DFT code projects the states on free atoms' orbitals, made orthogonal by Löwdin's method, and our own script averages over energy, so counts and shares are approximate.", "A shell's centre is the mean energy of the middle 80% of its filled states, over all its element's atoms, and its marks are the means around their 10% and 90% points. Its count includes its share of the bonds, so a formally empty shell has one too.", "Energies are from the Fermi level, and states are counted down to −12 eV, or −17 for La 5d and Al 3p. A shell may have gaps between its marks, so its centre is a mean and needn't be a level. Weight in a distant band can pull a mark far out, and the centre too.", "Densities of states are of both spins, and are converged to about 5%, except beside narrow peaks and in dips. Those at the Fermi level are averaged over about 0.1 eV, so beside a steep edge they take in its tail.", "The rest of the states lies in shells that aren't named, such as most elements' outer s, or in no orbital, as between the atoms. Most metals' empty p shells aren't projected on, so their neighbours' counts and shares take in part of that weight.", "The d shell of La is wide enough to take in part of the neighbours' states, so its weight in the filled states and at the Fermi level can be too high.", "The f shell of La is empty in the free atom, so its count is mixed in from other states, and its weight in the filled states and at the Fermi level depends much on the projection.", "These states are calculated without spin–orbit coupling, which would split Au 5d."], "values": {"filled_shells": {"La 5d": {"electrons_per_atom": 2.4, "centre_eV": -2.15, "lower_mark_eV": -5.4, "upper_mark_eV": -0.2}, "La 4f": {"electrons_per_atom": 0.2, "centre_eV": -1.76, "lower_mark_eV": -5.1, "upper_mark_eV": -0.1}, "Au 5d": {"electrons_per_atom": 9.6, "centre_eV": -5.13, "lower_mark_eV": -5.5, "upper_mark_eV": -4.7}, "Al 3p": {"electrons_per_atom": 2.5, "centre_eV": -2.23, "lower_mark_eV": -5.6, "upper_mark_eV": -0.3}}, "states_at_the_fermi_level_per_eV_per_atom": 0.69, "mean_states_per_eV_per_atom_in_ranges_from_the_fermi_level": {"−1.5 to 0 eV": 0.56, "−0.3 to 0 eV": 0.72, "0 to 0.3 eV": 0.66, "0 to 1.5 eV": 0.74}, "shares_at_the_fermi_level_percent": {"La 5d": 51, "Al 3p": 10, "La 4f": 6, "Au 5d": 3, "the rest": 29}, "states_at_the_fermi_level_per_eV_per_atom_of_its_element": {"La 5d": 1.06, "La 4f": 0.13, "Au 5d": 0.058, "Al 3p": 0.64}}, "structure": {"cell": {"a": 4.201, "b": 13.67, "c": 7.746}, "sites": [["La", "2a", 0, 0, 0], ["La", "4d", 0, 0.206, 0.3622], ["Mg", "4e", 0.5, 0.116, 0.6885], ["Au", "2a", 0, 0, 0.5591], ["Au", "4e", 0.5, 0.1653, 0.0704], ["Al", "2b", 0.5, 0, 0.3401]], "relaxed_in": "r²SCAN", "starting_structure": "a guess, made by putting other elements into another crystal's structure, and relaxing or resizing it with learned potentials"}, "ground_state": {"method": "r²SCAN", "program": "our DFT code", "energy_above_hull_meV_per_atom": 6, "magnetic_order": "none"}, "notes_on_the_results": {"notes": ["Within 1.5 eV of the Fermi level the density of states, per eV and atom and averaged over about 0.1 eV, is highest (1.14) at +1.25 eV. Within 1.5 eV of the Fermi level it is lowest (0.26) at −1.45 eV."]}, "run_times": {"this_property": ["Our DFT code, r²SCAN single point with density of states (9 atoms, 324 k-points, 1,600-point k-mesh for the density of states): 65 s on 16 vCPUs (AMD EPYC)."]}}